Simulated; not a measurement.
{"material": "Aea2 Si₂CN₄(100) on P4₂/mnm MnF₂(110)", "family": "junctions of semiconductors and insulators", "design": {"substrate": "MnF2", "film": "Si2CN4", "fit": 1}, "method": "One abrupt interface between two stoichiometric slabs in vacuum, at 0 K, with the film strained to the substrate. Indices are on the axes of each space group's standard setting. Each crystal was relaxed beforehand in r²SCAN+rVV10 in VASP. The learned potential PET-MAD ranked its faces and endings, and with D3 chose the arrangement, and but for magnetic metals and some other magnets set the film's thinning and inner displacements and each slab's far face, which DFT holds as they are. r²SCAN+rVV10 in our DFT code (PAW, 480 eV, dipole correction) relaxed up to 6 Å on each side of the interface, and the same atoms of each slab alone, for up to three pairs of endings. The values are those of the pair with the highest work of separation less the cost of its two cuts, which is the potential's less what the bare slabs gain in DFT. Band edges are those of the unstrained bulk crystals in HSE06, plus any spin–orbit shift from r²SCAN in VASP, lined up by the atoms' potentials in each slab's middle, and followed to the interface along any field there.", "check_against_measurements": {"summary": "The valence offsets were compared with published measurements on 103 pairs, whatever face was measured, and the conduction offsets on 40, many of them derived from measured gaps. They were 0.91 and 0.93 eV off (root mean square). Half of the valence offsets were within 0.38 eV, but 19 missed by over 1 eV, and the worst by 3.9 eV. Sorted afterwards, those with a face that is said to be made neutral by a partly filled plane, or with a warning of a field, did no better than predicting no change, and those with a gap of over 6 eV were about 1.2 eV off. The work and the dipole are unchecked. About a fifth of the library was added after this comparison: most of its magnets, ordered alloys and semimetals, every crystal of over 24 atoms, and those with Pr, Nd or a noble gas.", "properties": {"valence offset": {"bar": "missed, with a mean error in a change of 0.92 eV, against a bar of 0.35 and 1.76 for predicting no change", "least_change_taken_as_resolved": "0.95 eV"}, "conduction offset": {"bar": "missed, with a mean error in a change of 0.70 eV, against a bar of 0.35 and 1.42 for predicting no change", "least_change_taken_as_resolved": "0.95 eV"}}}, "known_limit": "Our DFT code often warns that a k-mesh, which is shifted off Γ, lacks the crystal's symmetry. For 107 bulk crystals with that warning, the HSE06 gaps were within 0.1 eV of VASP's. Its effect on the slabs is untested.", "warnings": ["HSE06 can miss a magnet's gap by over 1 eV. It makes those of iron(III)'s and chromium(III)'s oxides too wide, and those of manganese(II)'s compounds too narrow.", "Nothing tests how far the two crystals would react in time, or whether this interface could be grown. Other faces, endings or oxygen contents can give very different values."], "caution": "Some of these results are doubtful; see the notes after them.", "substrate": {"formula": "MnF2", "space_group": "P4_2/mnm", "lattice_lengths_A": [4.835, 4.835, 3.29], "face": "(110)", "cells_in_the_ending": 1, "outer_planes_before_relaxing": "F, Mn₂F₂ at 1.3 Å, F at 2.7 Å", "on_the_relaxed_bare_face": "each element's outermost atom lies at a depth of 0.0 Å for F and 1.2 Å for Mn", "space_group_note": "The group is that without the spins. The cell was relaxed in a magnetic order of lower symmetry.", "hse06_gap_eV": 4.82, "r2scan_rvv10_gap_without_spin_orbit_coupling_eV": 2.88, "spin_orbit_coupling_included": false, "bare_ionisation_energy_eV": 7.58, "bare_electron_affinity_eV": 2.76}, "film": {"formula": "Si2CN4", "space_group": "Aea2", "lattice_lengths_A": [5.447, 13.937, 4.835], "face": "(100)", "cells_in_the_ending": 1, "outer_planes_before_relaxing": "SiN, CN₂ at 0.7 Å, SiN at 1.3 Å, SiN at 2.8 Å", "on_the_relaxed_bare_face": "each element's outermost atom lies at a depth of 0.0 Å for N, 0.6 Å for Si and 0.6 Å for C", "note": "The lattice lengths are the unstrained crystal's, and the bare levels the strained film's.", "hse06_gap_eV": 5.77, "r2scan_rvv10_gap_without_spin_orbit_coupling_eV": 4.9, "spin_orbit_coupling_included": false, "bare_ionisation_energy_eV": 7.73, "bare_electron_affinity_eV": 1.96}, "fit": "2 cells of Si₂CN₄(100) on 3 of MnF₂(110), with [01-1] along [1-11], in 67.5 Å² and 206 atoms; the film is strained by +2.9% and −2.7% in the plane and −0.7% along its normal", "values": {"valence_offset_eV": -1.04, "conduction_offset_eV": -0.08, "work_of_separation_J_per_m2": 0.83, "shortest_distance_across_A": 1.64, "interface_dipole_eV": -0.88, "alignment": "between types I and II, as the two conduction edges are nearly level"}, "standard_errors": {}, "definitions": {"valence_offset_eV": "The film's valence edge less the substrate's.", "conduction_offset_eV": "The film's conduction edge less the substrate's.", "work_of_separation_J_per_m2": "The energy to part the interface into two relaxed slabs, with the film still strained.", "shortest_distance_across_A": "The shortest distance between an atom of the substrate and one of the film.", "interface_dipole_eV": "How far joining raises the film's levels against the substrate's, from where a common vacuum level puts them."}, "search": ["the learned potential PET-MAD, with D3's dispersion, relaxed 32 placings, and has a work of separation of 0.62 J/m² for this one", "MnF₂ ends, before relaxing and in one cell of its face, in F, Mn₂F₂ at 1.3 Å, F at 2.7 Å", "Si₂CN₄ ends, before relaxing and in one cell of its face, in SiN, CN₂ at 0.7 Å, SiN at 1.3 Å, SiN at 2.8 Å", "the potential has no spin, and was given Zn in place of Mn", "in the search, magnetic MnF₂ kept its bulk's structure throughout"], "other_endings": [], "bonding": "shortest distance across 1.64 Å (Si–F, the film's atom first); contacts within 1.17 times their covalent radii and 0.7 Å of both atoms' shortest: Si–F 1.5 per nm² at 1.64 Å, N–Mn 3.0 per nm² at 2.16–2.17 Å", "magnetism": ["bulk MnF₂ is antiferromagnetic, with 4.6 µB on Mn, which came lowest from 7 collinear starts in VASP's r²SCAN before it was relaxed, by 15 meV for each magnetic atom; longer and non-collinear orders weren't tried, and the real crystal's may differ", "in our DFT code's spheres, which differ from VASP's, its magnetic atoms nearest the interface have 4.0 to 4.2 µB on Mn, against 4.1 µB on Mn at the bare face; inside the slab they have 4.2 µB on Mn", "MnF₂'s cells are counted as magnetic ones, and its slab's moments needn't cancel", "with spins started as in the bulk, the joined cell has 0.0 µB, and its parts 0.0"], "moments_of_the_structures_atoms_bohr_magnetons": [-0.08, 4.18, -4.19, 0.03, 0.03, -0.02, -0.02, 4.2, -4.2, 0.03, 0.03, -0.03, -0.03, 4.2, -4.2, 0.03, 0.03, -0.03, -0.03, 4.2, -4.2, 0.03, 0.03, -0.03, -0.03, 4.21, -4.19, 0.03, 0.03, -0.04, -0.03, 4.17, -4.15, 0.02, 0.04, -0.03, -0.08, 4.18, -4.19, 0.03, 0.03, -0.02, -0.02, 4.2, -4.2, 0.03, 0.03, -0.03, -0.03, 4.2, -4.2, 0.03, 0.03, -0.03, -0.03, 4.2, -4.2, 0.03, 0.03, -0.03, -0.03, 4.2, -4.2, 0.03, 0.03, -0.02, -0.03, 4.14, -4.17, 0.04, 0.04, -0.02, -0.08, 4.18, -4.19, 0.03, 0.03, -0.02, -0.02, 4.2, -4.2, 0.03, 0.03, -0.03, -0.03, 4.2, -4.2, 0.03, 0.03, -0.03, -0.03, 4.2, -4.2, 0.03, 0.03, -0.02, -0.03, 4.15, -4.2, 0.03, 0.03, -0.01, -0.04, 4.05, -4.13, 0.03, 0.02, -0.08, 0.0, -0.0, 0.0, -0.0, 0.0, -0.0, -0.0, -0.0, -0.0, 0.0, -0.0, 0.0, -0.0, -0.0, -0.0, -0.0, 0.0, -0.0, 0.0, -0.0, -0.0, -0.0, -0.0, 0.0, -0.0, 0.0, 0.0, -0.0, -0.0, -0.0, 0.0, 0.0, 0.0, 0.0, -0.0, -0.0, -0.0, -0.0, 0.0, 0.0, 0.0, -0.0, 0.0, -0.0, 0.0, 0.0, 0.0, 0.0, -0.01, 0.0, -0.0, 0.0, -0.0, 0.0, -0.0, -0.0, -0.0, -0.0, 0.0, -0.0, 0.0, -0.0, -0.0, -0.0, -0.0, 0.0, -0.0, 0.0, -0.0, -0.0, -0.0, 0.0, 0.0, -0.0, 0.0, -0.0, 0.0, -0.0, 0.0, 0.0, -0.0, 0.0, -0.0, 0.0, 0.0, 0.0, 0.0, -0.0, -0.0, -0.0, 0.0, -0.0, 0.0, -0.0, -0.0, 0.0, -0.0, 0.0], "structure": {"cell_A": [[3.29, 6.838, 0.0], [-6.579, 6.838, 0.0], [0.0, 0.0, 51.84]], "symbols": "F Mn Mn F F F F Mn Mn F F F F Mn Mn F F F F Mn Mn F F F F Mn Mn F F F F Mn Mn F F F F Mn Mn F F F F Mn Mn F F F F Mn Mn F F F F Mn Mn F F F F Mn Mn F F F F Mn Mn F F F F Mn Mn F F F F Mn Mn F F F F Mn Mn F F F F Mn Mn F F F F Mn Mn F F F F Mn Mn F F F N Si N C N Si N N Si N C N Si N N Si N C N Si N N Si N C N Si N N Si N C N Si N N Si N C N Si N N Si N C N Si N N Si N C N Si N N Si N C N Si N N Si N C N Si N N Si N C N Si N N Si N C N Si N N Si N C N Si N N Si N C N Si N", "substrate_atoms": 108, "positions_from_the_learned_potential_A": [[-3.29, 6.84, 6.55], [-3.29, 10.26, 7.89], [-1.64, 6.84, 7.89], [-1.64, 8.92, 7.89], [-1.64, 11.6, 7.89], [-3.29, 6.84, 9.23], [-3.29, 10.26, 9.97], [-3.29, 6.84, 11.31], [-1.64, 10.26, 11.31], [-4.93, 5.5, 11.31], [-1.64, 8.18, 11.31], [-3.29, 10.26, 12.65], [-3.29, 6.84, 13.39], [-3.29, 10.26, 14.73], [-1.64, 6.84, 14.73], [-1.64, 8.92, 14.73], [-1.64, 11.6, 14.73], [-3.29, 6.84, 16.07], [-3.29, 10.26, 16.81], [-3.29, 6.84, 18.15], [-1.64, 10.26, 18.15], [-4.93, 5.5, 18.15], [-1.64, 8.18, 18.15], [-3.29, 10.26, 19.49], [-3.29, 6.84, 20.23], [-3.29, 10.26, 21.57], [-1.64, 6.84, 21.57], [-1.64, 8.92, 21.57], [-1.64, 11.6, 21.57], [-3.29, 6.84, 22.91], [-3.29, 10.26, 23.64], [-3.29, 6.84, 24.99], [-1.64, 10.26, 24.99], [-4.93, 5.5, 24.99], [-1.64, 8.18, 24.99], [-3.29, 10.26, 26.33], [0.0, 0.0, 6.55], [-0.0, 3.42, 7.89], [-4.93, 6.84, 7.89], [-4.93, 8.92, 7.89], [1.64, 4.76, 7.89], [0.0, 0.0, 9.23], [-0.0, 3.42, 9.97], [0.0, 0.0, 11.31], [1.64, 3.42, 11.31], [1.64, 5.5, 11.31], [-4.93, 8.18, 11.31], [-0.0, 3.42, 12.65], [0.0, 0.0, 13.39], [-0.0, 3.42, 14.73], [-4.93, 6.84, 14.73], [-4.93, 8.92, 14.73], [1.64, 4.76, 14.73], [0.0, 0.0, 16.07], [-0.0, 3.42, 16.81], [0.0, 0.0, 18.15], [1.64, 3.42, 18.15], [1.64, 5.5, 18.15], [-4.93, 8.18, 18.15], [-0.0, 3.42, 19.49], [0.0, 0.0, 20.23], [-0.0, 3.42, 21.57], [-4.93, 6.84, 21.57], [-4.93, 8.92, 21.57], [1.64, 4.76, 21.57], [0.0, 0.0, 22.91], [-0.0, 3.42, 23.64], [0.0, 0.0, 24.99], [1.64, 3.42, 24.99], [1.64, 5.5, 24.99], [-4.93, 8.18, 24.99], [-0.0, 3.42, 26.33], [-0.0, 6.84, 6.55], [0.0, 10.26, 7.89], [1.64, 6.84, 7.89], [-1.64, 2.08, 7.89], [-1.64, 4.76, 7.89], [-0.0, 6.84, 9.23], [0.0, 10.26, 9.97], [-0.0, 6.84, 11.31], [-1.64, 3.42, 11.31], [-1.64, 5.5, 11.31], [1.64, 8.18, 11.31], [0.0, 10.26, 12.65], [-0.0, 6.84, 13.39], [0.0, 10.26, 14.73], [1.64, 6.84, 14.73], [-1.64, 2.08, 14.73], [-1.64, 4.76, 14.73], [-0.0, 6.84, 16.07], [0.0, 10.26, 16.81], [-0.0, 6.84, 18.15], [-1.64, 3.42, 18.15], [-1.64, 5.5, 18.15], [1.64, 8.18, 18.15], [0.0, 10.26, 19.49], [-0.0, 6.84, 20.23], [0.0, 10.26, 21.57], [1.64, 6.84, 21.57], [-1.64, 2.08, 21.57], [-1.64, 4.76, 21.57], [-0.0, 6.84, 22.91], [0.0, 10.26, 23.64], [-0.0, 6.84, 24.99], [-1.64, 3.42, 24.99], [-1.64, 5.5, 24.99], [1.64, 8.18, 24.99], [0.0, 10.26, 26.33], [-0.67, 5.89, 45.29], [0.04, 4.56, 44.73], [-0.63, 3.04, 44.72], [-1.53, 2.22, 44.66], [0.95, 8.18, 44.6], [-0.37, 7.12, 44.21], [1.54, 4.69, 43.93], [-0.02, 6.49, 42.59], [1.41, 5.56, 42.42], [2.78, 6.52, 42.1], [-3.06, 4.04, 41.94], [-2.27, 4.94, 41.79], [-1.26, 6.28, 41.41], [1.15, 4.32, 41.24], [-0.49, 6.03, 39.89], [0.38, 4.57, 39.71], [-0.69, 3.29, 39.35], [-1.42, 2.35, 39.2], [1.19, 8.18, 39.08], [-0.22, 7.27, 38.72], [1.64, 4.78, 38.54], [-0.01, 6.49, 37.19], [1.42, 5.56, 37.01], [2.83, 6.48, 36.64], [-3.07, 4.05, 36.52], [-2.33, 5.0, 36.37], [-1.26, 6.29, 36.01], [1.16, 4.33, 35.83], [-0.49, 6.03, 34.48], [0.38, 4.57, 34.3], [-0.69, 3.29, 33.94], [-1.42, 2.35, 33.8], [1.19, 8.18, 33.68], [-0.22, 7.27, 33.31], [1.64, 4.78, 33.14], [-0.02, 6.48, 31.8], [1.43, 5.57, 31.61], [2.78, 6.57, 31.28], [-3.08, 4.0, 31.1], [-2.32, 4.93, 31.03], [-1.31, 6.24, 30.65], [1.18, 4.32, 30.47], [-0.46, 6.05, 29.15], [0.49, 4.64, 28.9], [-0.67, 3.34, 28.79], [-1.32, 2.37, 28.59], [1.37, 8.14, 28.46], [-0.18, 7.55, 28.39], [1.68, 4.93, 27.8], [-3.96, 9.31, 45.29], [-3.25, 7.98, 44.73], [-3.92, 6.46, 44.72], [-4.82, 5.64, 44.66], [-2.34, 11.6, 44.6], [-3.66, 10.54, 44.21], [-1.75, 8.11, 43.93], [-3.31, 9.91, 42.59], [-1.88, 8.98, 42.42], [-0.51, 9.94, 42.1], [0.23, 0.62, 41.94], [-5.56, 8.36, 41.79], [-4.55, 9.7, 41.41], [-2.14, 7.74, 41.24], [-3.78, 9.45, 39.89], [-2.91, 7.99, 39.71], [-3.98, 6.71, 39.35], [-4.71, 5.76, 39.2], [-2.1, 11.6, 39.08], [-3.51, 10.69, 38.72], [-1.65, 8.2, 38.54], [-3.3, 9.91, 37.19], [-1.87, 8.98, 37.01], [-0.46, 9.89, 36.64], [0.22, 0.63, 36.52], [-5.62, 8.42, 36.37], [-4.55, 9.71, 36.01], [-2.13, 7.75, 35.83], [-3.78, 9.45, 34.48], [-2.91, 7.99, 34.3], [-3.98, 6.71, 33.94], [-4.71, 5.76, 33.8], [-2.1, 11.6, 33.68], [-3.51, 10.69, 33.31], [-1.65, 8.2, 33.14], [-3.3, 9.9, 31.78], [-1.9, 8.95, 31.59], [-0.51, 9.87, 31.18], [0.26, 0.64, 31.06], [-5.5, 8.34, 30.85], [-4.5, 9.71, 30.55], [-2.21, 7.7, 30.44], [-3.68, 9.52, 29.0], [-2.79, 8.05, 28.8], [-3.83, 6.79, 28.23], [-4.63, 5.87, 28.23], [-2.1, 11.78, 28.16], [-3.54, 10.89, 27.95], [-1.48, 8.27, 27.77]], "relaxed_positions_A": [[-3.29, 6.84, 6.55], [-3.29, 10.26, 7.89], [-1.64, 6.84, 7.89], [-1.64, 8.92, 7.89], [-1.64, 11.6, 7.89], [-3.29, 6.84, 9.23], [-3.29, 10.26, 9.97], [-3.29, 6.84, 11.31], [-1.64, 10.26, 11.31], [-4.93, 5.5, 11.31], [-1.64, 8.18, 11.31], [-3.29, 10.26, 12.65], [-3.29, 6.84, 13.39], [-3.29, 10.26, 14.73], [-1.64, 6.84, 14.73], [-1.64, 8.92, 14.73], [-1.64, 11.6, 14.73], [-3.29, 6.84, 16.07], [-3.29, 10.26, 16.81], [-3.29, 6.84, 18.15], [-1.64, 10.26, 18.15], [-4.93, 5.5, 18.15], [-1.64, 8.18, 18.15], [-3.29, 10.26, 19.49], [-3.29, 6.84, 20.23], [-3.29, 10.25, 21.64], [-1.68, 6.81, 21.56], [-1.66, 8.9, 21.66], [-1.66, 11.58, 21.54], [-3.24, 6.73, 23.02], [-3.36, 10.46, 23.81], [-3.08, 6.9, 25.22], [-1.58, 10.4, 24.87], [-4.98, 5.68, 25.28], [-1.49, 8.23, 24.66], [-3.08, 9.79, 26.46], [0.0, 0.0, 6.55], [0.0, 3.42, 7.89], [-4.93, 6.84, 7.89], [-4.93, 8.92, 7.89], [1.64, 4.76, 7.89], [0.0, 0.0, 9.23], [0.0, 3.42, 9.97], [0.0, 0.0, 11.31], [1.64, 3.42, 11.31], [1.64, 5.5, 11.31], [-4.93, 8.18, 11.31], [0.0, 3.42, 12.65], [0.0, 0.0, 13.39], [0.0, 3.42, 14.73], [-4.93, 6.84, 14.73], [-4.93, 8.92, 14.73], [1.64, 4.76, 14.73], [0.0, 0.0, 16.07], [0.0, 3.42, 16.81], [0.0, 0.0, 18.15], [1.64, 3.42, 18.15], [1.64, 5.5, 18.15], [-4.93, 8.18, 18.15], [0.0, 3.42, 19.49], [0.0, 0.0, 20.23], [0.01, 3.45, 21.57], [-4.88, 6.82, 21.61], [-4.92, 8.91, 21.65], [1.69, 4.75, 21.5], [0.07, -0.04, 22.9], [0.04, 3.62, 23.68], [0.09, 0.33, 24.91], [1.46, 3.52, 25.18], [1.8, 5.73, 25.13], [-4.62, 8.26, 24.92], [-0.25, 2.14, 25.87], [0.0, 6.84, 6.55], [0.0, 10.26, 7.89], [1.64, 6.84, 7.89], [-1.64, 2.08, 7.89], [-1.64, 4.76, 7.89], [0.0, 6.84, 9.23], [0.0, 10.26, 9.97], [0.0, 6.84, 11.31], [-1.64, 3.42, 11.31], [-1.64, 5.5, 11.31], [1.64, 8.18, 11.31], [0.0, 10.26, 12.65], [0.0, 6.84, 13.39], [0.0, 10.26, 14.73], [1.64, 6.84, 14.73], [-1.64, 2.08, 14.73], [-1.64, 4.76, 14.73], [0.0, 6.84, 16.07], [0.0, 10.26, 16.81], [0.0, 6.84, 18.15], [-1.64, 3.42, 18.15], [-1.64, 5.5, 18.15], [1.64, 8.18, 18.15], [0.0, 10.26, 19.49], [0.0, 6.84, 20.23], [0.0, 10.23, 21.53], [1.67, 6.84, 21.54], [-1.62, 2.08, 21.54], [-1.66, 4.73, 21.44], [-0.02, 6.48, 22.76], [0.02, 10.56, 23.56], [0.06, 6.81, 24.74], [-1.7, 3.32, 24.93], [-1.41, 5.45, 25.17], [1.41, 8.19, 24.22], [-0.02, 10.29, 26.18], [-0.87, 5.29, 44.94], [-0.16, 3.96, 44.38], [-0.83, 2.44, 44.37], [-1.73, 1.62, 44.31], [0.75, 7.58, 44.24], [-0.57, 6.52, 43.86], [1.34, 4.09, 43.58], [-0.22, 5.89, 42.24], [1.2, 4.96, 42.07], [2.58, 5.92, 41.75], [-3.26, 3.44, 41.59], [-2.47, 4.34, 41.44], [-1.46, 5.68, 41.06], [0.95, 3.72, 40.88], [-0.69, 5.43, 39.54], [0.18, 3.97, 39.35], [-0.89, 2.69, 39.0], [-1.63, 1.74, 38.85], [0.98, 7.58, 38.73], [-0.42, 6.67, 38.36], [1.44, 4.18, 38.19], [-0.21, 5.89, 36.83], [1.22, 4.96, 36.66], [2.62, 5.87, 36.28], [-3.27, 3.45, 36.16], [-2.54, 4.4, 36.01], [-1.46, 5.69, 35.66], [0.96, 3.73, 35.47], [-0.69, 5.43, 34.13], [0.18, 3.97, 33.95], [-0.89, 2.69, 33.59], [-1.63, 1.74, 33.44], [0.98, 7.58, 33.32], [-0.42, 6.67, 32.96], [1.44, 4.18, 32.78], [-0.21, 5.9, 31.44], [1.2, 4.95, 31.25], [2.55, 5.93, 30.91], [-3.28, 3.51, 30.87], [-2.56, 4.47, 30.84], [-1.47, 5.66, 30.31], [0.92, 3.72, 30.08], [-0.75, 5.39, 28.77], [0.11, 3.93, 28.52], [-1.09, 2.65, 28.46], [-1.92, 1.84, 28.2], [0.52, 7.82, 27.96], [-0.89, 6.93, 28.05], [1.24, 3.96, 27.3], [-4.16, 8.71, 44.94], [-3.45, 7.38, 44.38], [-4.12, 5.86, 44.37], [-5.02, 5.03, 44.31], [-2.54, 11.0, 44.24], [-3.86, 9.94, 43.86], [-1.95, 7.51, 43.58], [-3.51, 9.31, 42.24], [-2.08, 8.38, 42.07], [-0.71, 9.34, 41.75], [0.03, 0.02, 41.59], [-5.76, 7.76, 41.44], [-4.75, 9.1, 41.06], [-2.34, 7.14, 40.88], [-3.98, 8.85, 39.54], [-3.11, 7.39, 39.35], [-4.18, 6.11, 39.0], [-4.92, 5.16, 38.85], [-2.31, 11.0, 38.73], [-3.71, 10.09, 38.36], [-1.85, 7.6, 38.19], [-3.5, 9.31, 36.83], [-2.07, 8.38, 36.66], [-0.67, 9.29, 36.28], [0.02, 0.03, 36.16], [-5.82, 7.82, 36.01], [-4.75, 9.1, 35.66], [-2.33, 7.15, 35.47], [-3.98, 8.85, 34.13], [-3.11, 7.39, 33.95], [-4.18, 6.11, 33.59], [-4.92, 5.16, 33.44], [-2.31, 11.0, 33.32], [-3.71, 10.09, 32.96], [-1.85, 7.6, 32.78], [-3.5, 9.31, 31.42], [-2.05, 8.42, 31.25], [-0.67, 9.36, 30.92], [-0.01, 0.05, 30.88], [-5.82, 7.83, 30.88], [-4.82, 9.08, 30.32], [-2.15, 7.23, 29.95], [-4.12, 8.76, 28.78], [-3.29, 7.3, 28.55], [-4.34, 5.99, 28.7], [-5.2, 5.15, 28.62], [-2.77, 11.14, 28.63], [-3.89, 10.18, 27.83], [-2.28, 7.23, 27.2]], "largest_force_eV_per_A": 0.516}, "notes_on_the_results": {"warnings": ["The joined cell has rearranged, moving an atom of F in MnF₂ by 1.4 Å, and another search could end elsewhere.", "Relaxation hadn't settled in the joined cell (0.52 eV/Å)."]}, "run_times": ["structure search with the learned potential PET-MAD and D3 (206 atoms): 460 s on 16 vCPUs (AMD EPYC).", "r²SCAN+rVV10 potentials and edges of a bulk crystal in our DFT code, 2 runs (6 to 14 atoms): 5 to 6 s each on 16 vCPUs (AMD EPYC).", "HSE06 band edges of a bulk crystal in our DFT code, 2 runs (6 to 14 atoms): 16 to 20 s each on 16 vCPUs (AMD EPYC, Intel Xeon).", "r²SCAN+rVV10 relaxation of a slab in our DFT code, 5 runs (98 to 206 atoms): 43 to 1,963 s each on 16 vCPUs (AMD EPYC, Intel Xeon).", "r²SCAN+rVV10 single point of a slab in our DFT code (206 atoms): 343 s on 60 vCPUs (AMD EPYC).", "r²SCAN+rVV10 single point of a slab in our DFT code, 2 runs (98 to 108 atoms): 74 to 193 s each on 16 vCPUs (AMD EPYC)."]}